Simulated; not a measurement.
{"material": "Pnma LaRhO₃(001) on F-43m AlAs(110)", "family": "junctions of semiconductors and insulators", "design": {"substrate": "AlAs", "film": "LaRhO3", "fit": 1}, "method": "One abrupt interface between two stoichiometric slabs in vacuum, at 0 K, with the film strained to the substrate. Indices are on the axes of each space group's standard setting. Each crystal was relaxed beforehand in r²SCAN+rVV10 in VASP. The learned potential PET-MAD ranked its faces and endings, and with D3 chose the arrangement, and but for magnetic metals and some other magnets set the film's thinning and inner displacements and each slab's far face, which DFT holds as they are. r²SCAN+rVV10 in our DFT code (PAW, 480 eV, dipole correction) relaxed up to 6 Å on each side of the interface, and the same atoms of each slab alone, for up to three pairs of endings. The values are those of the pair with the highest work of separation less the cost of its two cuts, which is the potential's less what the bare slabs gain in DFT. Band edges are those of the unstrained bulk crystals in HSE06, plus any spin–orbit shift from r²SCAN in VASP, lined up by the atoms' potentials in each slab's middle, and followed to the interface along any field there.", "check_against_measurements": {"summary": "The valence offsets were compared with published measurements on 103 pairs, whatever face was measured, and the conduction offsets on 40, many of them derived from measured gaps. They were 0.91 and 0.93 eV off (root mean square). Half of the valence offsets were within 0.38 eV, but 19 missed by over 1 eV, and the worst by 3.9 eV. Sorted afterwards, those with a face that is said to be made neutral by a partly filled plane, or with a warning of a field, did no better than predicting no change, and those with a gap of over 6 eV were about 1.2 eV off. The work and the dipole are unchecked. About a fifth of the library was added after this comparison: most of its magnets, ordered alloys and semimetals, every crystal of over 24 atoms, and those with Pr, Nd or a noble gas.", "properties": {"valence offset": {"bar": "missed, with a mean error in a change of 0.92 eV, against a bar of 0.35 and 1.76 for predicting no change", "least_change_taken_as_resolved": "0.95 eV"}, "conduction offset": {"bar": "missed, with a mean error in a change of 0.70 eV, against a bar of 0.35 and 1.42 for predicting no change", "least_change_taken_as_resolved": "0.95 eV"}}}, "known_limit": "Our DFT code often warns that a k-mesh, which is shifted off Γ, lacks the crystal's symmetry. For 107 bulk crystals with that warning, the HSE06 gaps were within 0.1 eV of VASP's. Its effect on the slabs is untested.", "warnings": ["Nothing tests how far the two crystals would react in time, or whether this interface could be grown. Other faces, endings or oxygen contents can give very different values."], "substrate": {"formula": "AlAs", "space_group": "F-43m", "lattice_lengths_A": [5.667, 5.667, 5.667], "face": "(110)", "cells_in_the_ending": 1, "outer_planes_before_relaxing": "AlAs, AlAs at 2.0 Å", "on_the_relaxed_bare_face": "each element's outermost atom lies at a depth of 0.0 Å for As and 0.7 Å for Al", "hse06_gap_eV": 1.98, "r2scan_rvv10_gap_without_spin_orbit_coupling_eV": 1.76, "spin_orbit_coupling_included": true, "bare_ionisation_energy_eV": 5.74, "bare_electron_affinity_eV": 3.76}, "film": {"formula": "LaRhO3", "space_group": "Pnma", "lattice_lengths_A": [5.721, 7.881, 5.514], "face": "(001)", "cells_in_the_ending": 1, "outer_planes_before_relaxing": "O₂, O at 0.5 Å, La₂Rh₂ at 1.1 Å, O at 1.6 Å", "on_the_relaxed_bare_face": "each element's outermost atom lies at a depth of 0.0 Å for O, 0.8 Å for La and 1.0 Å for Rh", "note": "The lattice lengths are the unstrained crystal's, and the bare levels the strained film's.", "hse06_gap_eV": 2.15, "r2scan_rvv10_gap_without_spin_orbit_coupling_eV": 0.87, "spin_orbit_coupling_included": true, "bare_ionisation_energy_eV": 5.55, "bare_electron_affinity_eV": 3.41}, "fit": "1 cell of LaRhO₃(001) on 2 of AlAs(110), with [100] along [001], in 45.4 Å² and 116 atoms; the film is strained by +1.7% and −0.9% in the plane and −0.3% along its normal", "values": {"valence_offset_eV": -0.92, "conduction_offset_eV": -0.76, "work_of_separation_J_per_m2": 2.5, "shortest_distance_across_A": 1.81, "interface_dipole_eV": -1.11, "alignment": "staggered (type II), with the lower conduction edge in LaRhO₃ and the higher valence edge in AlAs"}, "standard_errors": {}, "definitions": {"valence_offset_eV": "The film's valence edge less the substrate's.", "conduction_offset_eV": "The film's conduction edge less the substrate's.", "work_of_separation_J_per_m2": "The energy to part the interface into two relaxed slabs, with the film still strained.", "shortest_distance_across_A": "The shortest distance between an atom of the substrate and one of the film.", "interface_dipole_eV": "How far joining raises the film's levels against the substrate's, from where a common vacuum level puts them."}, "search": ["the learned potential PET-MAD, with D3's dispersion, relaxed 32 placings, and has a work of separation of 2.47 J/m² for this one", "AlAs ends, before relaxing and in one cell of its face, in AlAs, AlAs at 2.0 Å", "LaRhO₃ ends, before relaxing and in one cell of its face, in O₂, O at 0.5 Å, La₂Rh₂ at 1.1 Å, O at 1.6 Å"], "other_endings": [], "bonding": "shortest distance across 1.81 Å (O–Al, the film's atom first); contacts within 1.17 times their covalent radii and 0.7 Å of both atoms' shortest: O–Al 6.6 per nm² at 1.81–1.86 Å, Rh–As 4.4 per nm² at 2.51 Å", "structure": {"cell_A": [[0.0, 5.667, 0.0], [-8.015, 0.0, 0.0], [0.0, 0.0, 51.84]], "symbols": "Al As Al As Al As Al As Al As Al As Al As Al As Al As Al As Al As Al As Al As Al As Al As Al As Al As Al As O O O La Rh Rh La O O O O O O La Rh Rh La O O O O O O La Rh Rh La O O O O O O La Rh Rh La O O O O O O La Rh Rh La O O O O O O La Rh Rh La O O O O O O La Rh Rh La O O O O O O La Rh Rh La O O O", "substrate_atoms": 36, "positions_from_the_learned_potential_A": [[-4.01, 5.24, 7.34], [-2.01, 4.08, 6.66], [-2.0, 2.85, 8.78], [-4.01, 1.43, 8.89], [-4.01, 5.65, 10.89], [-2.0, 4.22, 10.85], [-2.0, 2.83, 12.88], [-4.01, 1.42, 12.88], [-4.01, 0.0, 14.88], [-2.0, 4.25, 14.88], [-2.0, 2.83, 16.88], [-4.01, 1.42, 16.88], [-4.01, 0.03, 18.91], [-2.03, 4.25, 18.89], [-1.97, 2.77, 20.86], [-4.01, 1.44, 20.94], [-4.0, 5.33, 22.64], [-1.81, 4.31, 22.68], [-0.0, 5.24, 7.34], [-6.01, 4.08, 6.66], [-6.01, 2.85, 8.78], [-0.0, 1.43, 8.89], [-8.01, 5.65, 10.89], [-6.01, 4.22, 10.85], [-6.01, 2.83, 12.88], [0.0, 1.42, 12.88], [0.0, 0.0, 14.88], [-6.01, 4.25, 14.88], [-6.01, 2.83, 16.88], [-8.01, 1.42, 16.88], [-8.01, 5.61, 18.84], [-5.98, 4.25, 18.89], [-6.04, 2.76, 20.86], [-0.0, 1.42, 20.74], [-0.0, 0.48, 22.96], [-6.19, 4.32, 22.68], [-1.81, 4.47, 45.18], [-6.13, 4.46, 45.18], [-3.98, 2.75, 44.64], [-7.97, 5.59, 44.36], [-5.95, 2.77, 44.17], [-1.99, 2.77, 44.16], [-3.97, 5.17, 44.42], [-7.99, 2.4, 43.96], [-2.37, 0.91, 43.21], [-5.59, 0.9, 43.22], [-2.35, 3.68, 42.45], [-5.7, 3.64, 42.42], [-8.0, 5.29, 42.07], [-4.0, 2.19, 41.62], [-5.99, 5.42, 41.54], [-1.99, 5.42, 41.54], [-8.01, 2.87, 41.48], [-3.99, 5.5, 41.0], [-1.59, 1.45, 40.44], [-6.41, 1.45, 40.45], [-1.58, 4.28, 39.85], [-6.39, 4.3, 39.84], [-4.0, 2.68, 39.29], [-8.01, 0.09, 38.86], [-6.01, 2.58, 38.78], [-2.0, 2.58, 38.78], [-4.01, 5.07, 38.69], [-8.01, 2.49, 38.26], [-2.41, 0.87, 37.71], [-5.63, 0.86, 37.71], [-2.42, 3.7, 37.1], [-5.63, 3.69, 37.09], [-8.01, 5.32, 36.54], [-4.01, 2.24, 36.11], [-6.01, 5.41, 36.03], [-2.0, 5.41, 36.03], [-8.01, 2.92, 35.94], [-4.0, 5.51, 35.51], [-1.59, 1.45, 34.95], [-6.4, 1.46, 34.96], [-1.58, 4.28, 34.35], [-6.39, 4.3, 34.34], [-4.0, 2.68, 33.79], [-8.01, 0.09, 33.36], [-6.01, 2.58, 33.28], [-2.0, 2.58, 33.28], [-4.01, 5.07, 33.2], [-8.01, 2.49, 32.76], [-2.41, 0.87, 32.21], [-5.63, 0.86, 32.21], [-2.42, 3.7, 31.6], [-5.63, 3.69, 31.59], [-8.01, 5.32, 31.04], [-4.01, 2.24, 30.61], [-6.01, 5.41, 30.53], [-2.0, 5.41, 30.53], [-8.01, 2.92, 30.44], [-4.0, 5.51, 30.02], [-1.59, 1.45, 29.45], [-6.4, 1.46, 29.46], [-1.62, 4.29, 28.84], [-6.38, 4.29, 28.83], [-4.0, 2.7, 28.31], [-8.0, 0.07, 27.93], [-5.97, 2.56, 27.77], [-2.03, 2.56, 27.77], [-4.0, 5.1, 27.67], [-8.0, 2.42, 27.31], [-2.47, 0.93, 26.62], [-5.54, 0.93, 26.62], [-2.47, 3.64, 26.07], [-5.53, 3.65, 26.07], [-8.01, 5.18, 25.61], [-4.0, 2.3, 24.97], [-6.06, 5.32, 24.97], [-1.95, 5.33, 24.97], [-0.0, 2.82, 25.07], [-4.0, 5.63, 24.41], [-1.39, 1.27, 23.87], [-6.63, 1.27, 23.88]], "relaxed_positions_A": [[-4.01, 5.24, 7.34], [-2.01, 4.08, 6.66], [-2.0, 2.85, 8.78], [-4.01, 1.43, 8.89], [-4.01, 5.65, 10.89], [-2.0, 4.22, 10.85], [-2.0, 2.83, 12.88], [-4.01, 1.42, 12.88], [-4.01, 0.0, 14.88], [-2.0, 4.25, 14.88], [-2.0, 2.83, 16.88], [-4.01, 1.42, 16.88], [-4.01, 0.03, 18.9], [-2.04, 4.25, 18.9], [-1.97, 2.77, 20.86], [-4.01, 1.44, 20.95], [-4.01, 5.35, 22.67], [-1.8, 4.35, 22.7], [-0.0, 5.24, 7.34], [-6.01, 4.08, 6.66], [-6.01, 2.85, 8.78], [-0.0, 1.43, 8.89], [-8.01, 5.65, 10.89], [-6.01, 4.22, 10.85], [-6.01, 2.83, 12.88], [0.0, 1.42, 12.88], [0.0, 0.0, 14.88], [-6.01, 4.25, 14.88], [-6.01, 2.83, 16.88], [-8.01, 1.42, 16.88], [-8.01, 5.6, 18.83], [-5.98, 4.25, 18.9], [-6.05, 2.77, 20.86], [0.0, 1.43, 20.71], [0.0, 0.51, 22.94], [-6.21, 4.35, 22.7], [-1.81, 4.46, 45.22], [-6.13, 4.46, 45.22], [-3.98, 2.74, 44.68], [-7.98, 5.58, 44.4], [-5.96, 2.77, 44.21], [-2.0, 2.77, 44.2], [-3.97, 5.16, 44.46], [-7.99, 2.39, 44.0], [-2.38, 0.91, 43.25], [-5.6, 0.9, 43.26], [-2.35, 3.67, 42.49], [-5.7, 3.64, 42.46], [-8.0, 5.28, 42.1], [-4.0, 2.18, 41.66], [-6.0, 5.42, 41.58], [-1.99, 5.42, 41.58], [-8.01, 2.87, 41.52], [-4.0, 5.5, 41.04], [-1.59, 1.44, 40.48], [-6.42, 1.44, 40.48], [-1.59, 4.28, 39.89], [-6.4, 4.29, 39.88], [-4.01, 2.68, 39.33], [-8.01, 0.08, 38.89], [-6.01, 2.57, 38.81], [-2.01, 2.57, 38.81], [-4.01, 5.07, 38.73], [-8.02, 2.48, 38.3], [-2.42, 0.86, 37.74], [-5.63, 0.85, 37.75], [-2.42, 3.7, 37.14], [-5.64, 3.68, 37.13], [-8.02, 5.31, 36.58], [-4.02, 2.23, 36.15], [-6.01, 5.4, 36.07], [-2.01, 5.41, 36.07], [-8.01, 2.91, 35.98], [-4.01, 5.51, 35.55], [-1.59, 1.44, 34.99], [-6.4, 1.45, 35.0], [-1.59, 4.28, 34.39], [-6.4, 4.29, 34.38], [-4.01, 2.68, 33.83], [-8.01, 0.08, 33.4], [-6.01, 2.57, 33.31], [-2.01, 2.57, 33.31], [-4.01, 5.07, 33.23], [-8.02, 2.48, 32.8], [-2.42, 0.86, 32.24], [-5.63, 0.85, 32.25], [-2.42, 3.7, 31.64], [-5.64, 3.68, 31.63], [-8.02, 5.31, 31.08], [-4.02, 2.23, 30.65], [-6.01, 5.4, 30.57], [-2.01, 5.41, 30.57], [-8.01, 2.91, 30.48], [-4.01, 5.51, 30.05], [-1.59, 1.44, 29.49], [-6.4, 1.45, 29.5], [-1.63, 4.28, 28.88], [-6.38, 4.29, 28.88], [-4.0, 2.69, 28.34], [-8.01, 0.07, 27.95], [-5.97, 2.56, 27.82], [-2.04, 2.56, 27.82], [-4.0, 5.11, 27.7], [-8.01, 2.44, 27.4], [-2.42, 0.92, 26.67], [-5.58, 0.92, 26.68], [-2.47, 3.65, 26.12], [-5.54, 3.65, 26.12], [-8.01, 5.18, 25.66], [-4.0, 2.32, 24.98], [-6.08, 5.34, 25.01], [-1.93, 5.34, 25.01], [0.0, 2.8, 25.13], [-4.0, 5.66, 24.45], [-1.38, 1.28, 23.92], [-6.63, 1.28, 23.92]], "largest_force_eV_per_A": 0.038}, "run_times": ["structure search with the learned potential PET-MAD and D3 (116 atoms): 249 s on 16 vCPUs (AMD EPYC).", "r²SCAN+rVV10 potentials and edges of a bulk crystal in our DFT code, 2 runs (2 to 20 atoms): 4 to 6 s each on 16 vCPUs (AMD EPYC).", "HSE06 band edges of a bulk crystal in our DFT code (2 atoms): 6 s on 16 vCPUs (AMD EPYC).", "HSE06 band edges of a bulk crystal in our DFT code (20 atoms): 7 s on 60 vCPUs (AMD EPYC).", "r²SCAN+rVV10 relaxation of a slab in our DFT code, 3 runs (36 to 116 atoms): 26 to 662 s each on 16 vCPUs (AMD EPYC).", "r²SCAN+rVV10 single point of a slab in our DFT code, 3 runs (36 to 116 atoms): 33 to 170 s each on 16 vCPUs (AMD EPYC)."]}